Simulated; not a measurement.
{"series": "Wet etching by OH⁻, with 3 further water molecules: M(OH)₂(H₂O)–NHM(OH)₂(H₂O)", "what_changes": "the element M", "about": "These values are gathered from the members' own records, and the series may have further members that aren't given here. A pair of members is compared in the methods that have both. The methods disagree on it if two put it in opposite orders, each by more than any stated margin, and it's otherwise too close to tell if one is within that margin. Signs are counted likewise. A percentage is null where the mean size is within the margin. Agreement between methods doesn't show that they're right.", "quantities": [{"quantity": "the free-energy barrier at 25 °C, in kJ/mol, as the largest rise from the separate reactants, their complex or an intermediate", "methods_and_checks": ["Each cluster is a free molecule, whose name gives the bond that breaks after a dash, or as atoms 1 and 2 of its SMILES, and one step's rate isn't a film's etch rate. The functionals' values are def2-TZVPD single points by PySCF 2.15.1, in SMD water unless another continuum is named, on B3LYP-D4's structures, which a learned potential proposed, and with B3LYP-D4's vibrations. Any CCSD(T) is Psi4 1.11's DLPNO, with MP2's correction to the basis limit and ωB97M-V's solvation. The separate reactants are the cluster alone, and the etchant with its waters, each at 1 mol/L but for water, which is pure. Every method's barrier is along the path whose top is the lowest found by ωB97M-V, though it may start from a minimum beside that path, and every method's highest free energy is on that same path, which needn't be the lowest by the other methods. These calculations missed their check against measurements. ωB97M-V's barriers are 13 kJ/mol (17%) off on average for molecules in water, and order 49 of 53 clearly different pairs rightly, but its differences are about as far off as the measured ones are large. Against films' etch rates it's 27 kJ/mol (30%) off for Si, Ge and their compounds, and 44 (54%) too low for metals' oxides. It orders only 24 of 35 clear pairs of films rightly, and wrongly makes nitride faster than silica in dilute HF, and Ge slower than Si in H₂O₂.", "A metal starts with at most four neighbours here, fewer than it has in many solids, and so may react far more easily than its film. Its levels include its uptake of water, which is taken to be fast, so they aren't like for like with a nonmetal's. It can take up only the case's own few waters, which it shares with any second metal, so it may still have too few.", "Water's own path also runs in such a bath, so a barrier above water's doesn't mean that this etchant slows the step."], "members": [{"member": "Al(OH)₂(H₂O)–NHAl(OH)₂(H₂O)", "note": "Hydrolysis. The cluster's form has NH₂(Al)(Al) and OH(Al) in place of the named form's NH(Al)(Al) and OH₂(Al), since none was found that is clearly lower by ωB97M-V.", "ωB97M-V": 49.5, "PBE0-D3(BJ)": 52.2, "r²SCAN-D4": 46.0, "LC-ωPBE-D3(BJ)": 54.8, "CCSD(T)": 53.8, "ωB97M-V in C-PCM": 38.7}, {"member": "Ga(OH)₂(H₂O)–NHGa(OH)₂(H₂O)", "note": "Hydrolysis. The cluster's form has NH₂(Ga)(Ga) and OH(Ga) in place of the named form's NH(Ga)(Ga) and OH₂(Ga), since none was found that is clearly lower by ωB97M-V.", "ωB97M-V": 63.2, "PBE0-D3(BJ)": 65.5, "r²SCAN-D4": 60.4, "LC-ωPBE-D3(BJ)": 67.2, "ωB97M-V in C-PCM": 59.6}, {"member": "In(OH)₂(H₂O)–NHIn(OH)₂(H₂O)", "note": "Hydrolysis. The cluster's form has NH₂(In)(In) and OH(In) in place of the named form's NH(In)(In) and OH₂(In), since none was found that is clearly lower by ωB97M-V.", "ωB97M-V": 60.9, "PBE0-D3(BJ)": 62.0, "r²SCAN-D4": 56.3, "LC-ωPBE-D3(BJ)": 65.2, "ωB97M-V in C-PCM": 57.8}, {"member": "Sc(OH)₂(H₂O)–NHSc(OH)₂(H₂O)", "note": "Hydrolysis. The cluster's form has NH₂(Sc)(Sc) and OH(Sc) in place of the named form's NH(Sc)(Sc) and OH₂(Sc), since none was found that is clearly lower by ωB97M-V.", "ωB97M-V": 44.0, "PBE0-D3(BJ)": 34.9, "r²SCAN-D4": 33.9, "LC-ωPBE-D3(BJ)": 39.9, "ωB97M-V in C-PCM": 46.0}], "agreement": {"margin": 4.0, "all methods": {"on_each_member's_sign": {"agree": 4, "disagree": 0}, "on_each_pair's_order": {"agree": 4, "disagree": 1, "too_close_to_tell": 1}}, "PBE0-D3(BJ) against ωB97M-V": {"on_each_member's_sign": {"agree": 4, "disagree": 0}, "on_each_pair's_order": {"agree": 5, "disagree": 0, "too_close_to_tell": 1}, "mean_difference": -0.75, "mean_absolute_difference_as_percent_of_the_mean_size": 7.0, "mean_absolute_difference_in_changes_between_members_as_percent_of_their_mean_size": 53.0}, "r²SCAN-D4 against ωB97M-V": {"on_each_member's_sign": {"agree": 4, "disagree": 0}, "on_each_pair's_order": {"agree": 5, "disagree": 0, "too_close_to_tell": 1}, "mean_difference": -5.25, "mean_absolute_difference_as_percent_of_the_mean_size": 9.7, "mean_absolute_difference_in_changes_between_members_as_percent_of_their_mean_size": 33.3}, "LC-ωPBE-D3(BJ) against ωB97M-V": {"on_each_member's_sign": {"agree": 4, "disagree": 0}, "on_each_pair's_order": {"agree": 5, "disagree": 0, "too_close_to_tell": 1}, "mean_difference": 2.38, "mean_absolute_difference_as_percent_of_the_mean_size": 8.1, "mean_absolute_difference_in_changes_between_members_as_percent_of_their_mean_size": 41.3}, "ωB97M-V in C-PCM against ωB97M-V": {"on_each_member's_sign": {"agree": 4, "disagree": 0}, "on_each_pair's_order": {"agree": 4, "disagree": 1, "too_close_to_tell": 1}, "mean_difference": -3.88, "mean_absolute_difference_as_percent_of_the_mean_size": 9.0, "mean_absolute_difference_in_changes_between_members_as_percent_of_their_mean_size": 56.4}}}, {"quantity": "the path's highest free energy above the separate reactants at 25 °C, in kJ/mol", "methods_and_checks": ["Each cluster is a free molecule, whose name gives the bond that breaks after a dash, or as atoms 1 and 2 of its SMILES, and one step's rate isn't a film's etch rate. The functionals' values are def2-TZVPD single points by PySCF 2.15.1, in SMD water unless another continuum is named, on B3LYP-D4's structures, which a learned potential proposed, and with B3LYP-D4's vibrations. Any CCSD(T) is Psi4 1.11's DLPNO, with MP2's correction to the basis limit and ωB97M-V's solvation. The separate reactants are the cluster alone, and the etchant with its waters, each at 1 mol/L but for water, which is pure. Every method's barrier is along the path whose top is the lowest found by ωB97M-V, though it may start from a minimum beside that path, and every method's highest free energy is on that same path, which needn't be the lowest by the other methods. These calculations missed their check against measurements. ωB97M-V's barriers are 13 kJ/mol (17%) off on average for molecules in water, and order 49 of 53 clearly different pairs rightly, but its differences are about as far off as the measured ones are large. Against films' etch rates it's 27 kJ/mol (30%) off for Si, Ge and their compounds, and 44 (54%) too low for metals' oxides. It orders only 24 of 35 clear pairs of films rightly, and wrongly makes nitride faster than silica in dilute HF, and Ge slower than Si in H₂O₂.", "A metal starts with at most four neighbours here, fewer than it has in many solids, and so may react far more easily than its film. Its levels include its uptake of water, which is taken to be fast, so they aren't like for like with a nonmetal's. It can take up only the case's own few waters, which it shares with any second metal, so it may still have too few.", "Water's own path also runs in such a bath, so a barrier above water's doesn't mean that this etchant slows the step."], "members": [{"member": "Al(OH)₂(H₂O)–NHAl(OH)₂(H₂O)", "ωB97M-V": -7.0, "PBE0-D3(BJ)": -2.7, "r²SCAN-D4": -10.5, "LC-ωPBE-D3(BJ)": 5.5, "CCSD(T)": -3.5, "ωB97M-V in C-PCM": -28.0}, {"member": "Ga(OH)₂(H₂O)–NHGa(OH)₂(H₂O)", "ωB97M-V": 6.4, "PBE0-D3(BJ)": 11.5, "r²SCAN-D4": 3.3, "LC-ωPBE-D3(BJ)": 17.7, "ωB97M-V in C-PCM": -7.4}, {"member": "In(OH)₂(H₂O)–NHIn(OH)₂(H₂O)", "ωB97M-V": 3.5, "PBE0-D3(BJ)": 19.1, "r²SCAN-D4": -7.2, "LC-ωPBE-D3(BJ)": 19.5, "ωB97M-V in C-PCM": -25.0}, {"member": "Sc(OH)₂(H₂O)–NHSc(OH)₂(H₂O)", "ωB97M-V": -37.9, "PBE0-D3(BJ)": -23.0, "r²SCAN-D4": -43.1, "LC-ωPBE-D3(BJ)": -25.0, "ωB97M-V in C-PCM": -60.6}], "agreement": {"margin": 4.0, "all methods": {"on_each_member's_sign": {"agree": 1, "disagree": 3}, "on_each_pair's_order": {"agree": 4, "disagree": 1, "too_close_to_tell": 1}}, "PBE0-D3(BJ) against ωB97M-V": {"on_each_member's_sign": {"agree": 2, "disagree": 0, "too_close_to_tell": 2}, "on_each_pair's_order": {"agree": 5, "disagree": 0, "too_close_to_tell": 1}, "mean_difference": 9.97, "mean_absolute_difference_as_percent_of_the_mean_size": 72.8, "mean_absolute_difference_in_changes_between_members_as_percent_of_their_mean_size": 30.5}, "r²SCAN-D4 against ωB97M-V": {"on_each_member's_sign": {"agree": 2, "disagree": 0, "too_close_to_tell": 2}, "on_each_pair's_order": {"agree": 4, "disagree": 0, "too_close_to_tell": 2}, "mean_difference": -5.63, "mean_absolute_difference_as_percent_of_the_mean_size": 41.1, "mean_absolute_difference_in_changes_between_members_as_percent_of_their_mean_size": 17.1}, "LC-ωPBE-D3(BJ) against ωB97M-V": {"on_each_member's_sign": {"agree": 2, "disagree": 1, "too_close_to_tell": 1}, "on_each_pair's_order": {"agree": 5, "disagree": 0, "too_close_to_tell": 1}, "mean_difference": 13.2, "mean_absolute_difference_as_percent_of_the_mean_size": 96.2, "mean_absolute_difference_in_changes_between_members_as_percent_of_their_mean_size": 10.1}, "ωB97M-V in C-PCM against ωB97M-V": {"on_each_member's_sign": {"agree": 2, "disagree": 1, "too_close_to_tell": 1}, "on_each_pair's_order": {"agree": 4, "disagree": 0, "too_close_to_tell": 2}, "mean_difference": -21.5, "mean_absolute_difference_as_percent_of_the_mean_size": 156.9, "mean_absolute_difference_in_changes_between_members_as_percent_of_their_mean_size": 31.9}}}]}